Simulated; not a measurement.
{"material": "Fm-3m MgO(100) on P6₃/mmc CuAlO₂(10-10)", "family": "junctions of semiconductors and insulators", "design": {"substrate": "CuAlO2 P6_3/mmc", "film": "MgO", "fit": 1}, "method": "One abrupt interface between two stoichiometric slabs in vacuum, at 0 K, with the film strained to the substrate. Indices are on the axes of each space group's standard setting. Each crystal was relaxed beforehand in r²SCAN+rVV10 in VASP. The learned potential PET-MAD ranked its faces and endings, and with D3 chose the arrangement, and but for magnetic metals and some other magnets set the film's thinning and inner displacements and each slab's far face, which DFT holds as they are. r²SCAN+rVV10 in our DFT code (PAW, 480 eV, dipole correction) relaxed up to 6 Å on each side of the interface, and the same atoms of each slab alone, for up to three pairs of endings. The values are those of the pair with the highest work of separation less the cost of its two cuts, which is the potential's less what the bare slabs gain in DFT. Band edges are those of the unstrained bulk crystals in HSE06, plus any spin–orbit shift from r²SCAN in VASP, lined up by the atoms' potentials in each slab's middle, and followed to the interface along any field there.", "check_against_measurements": {"summary": "The valence offsets were compared with published measurements on 103 pairs, whatever face was measured, and the conduction offsets on 40, many of them derived from measured gaps. They were 0.91 and 0.93 eV off (root mean square). Half of the valence offsets were within 0.38 eV, but 19 missed by over 1 eV, and the worst by 3.9 eV. Sorted afterwards, those with a face that is said to be made neutral by a partly filled plane, or with a warning of a field, did no better than predicting no change, and those with a gap of over 6 eV were about 1.2 eV off. The work and the dipole are unchecked. About a fifth of the library was added after this comparison: most of its magnets, ordered alloys and semimetals, every crystal of over 24 atoms, and those with Pr, Nd or a noble gas.", "properties": {"valence offset": {"bar": "missed, with a mean error in a change of 0.92 eV, against a bar of 0.35 and 1.76 for predicting no change", "least_change_taken_as_resolved": "0.95 eV"}, "conduction offset": {"bar": "missed, with a mean error in a change of 0.70 eV, against a bar of 0.35 and 1.42 for predicting no change", "least_change_taken_as_resolved": "0.95 eV"}}}, "known_limit": "Our DFT code often warns that a k-mesh, which is shifted off Γ, lacks the crystal's symmetry. For 107 bulk crystals with that warning, the HSE06 gaps were within 0.1 eV of VASP's. Its effect on the slabs is untested.", "warnings": ["Nothing tests how far the two crystals would react in time, or whether this interface could be grown. Other faces, endings or oxygen contents can give very different values."], "substrate": {"formula": "CuAlO2", "space_group": "P6_3/mmc", "lattice_lengths_A": [2.834, 2.834, 11.297], "face": "(10-10)", "cells_in_the_ending": 1, "outer_planes_before_relaxing": "CuO₂, Al₂ at 0.8 Å, CuO₂ at 1.6 Å, CuO₂ at 2.5 Å", "on_the_relaxed_bare_face": "each element's outermost atom lies at a depth of 0.0 Å for Cu, 0.0 Å for O and 0.8 Å for Al", "hse06_gap_eV": 3.5, "r2scan_rvv10_gap_without_spin_orbit_coupling_eV": 2.26, "spin_orbit_coupling_included": true, "bare_ionisation_energy_eV": 6.17, "bare_electron_affinity_eV": 2.67}, "film": {"formula": "MgO", "space_group": "Fm-3m", "lattice_lengths_A": [4.185, 4.185, 4.185], "face": "(100)", "cells_in_the_ending": 1, "outer_planes_before_relaxing": "MgO, MgO at 2.1 Å", "on_the_relaxed_bare_face": "each element's outermost atom lies at a depth of 0.0 Å for O and 0.0 Å for Mg", "note": "The lattice lengths are the unstrained crystal's, and the bare levels the strained film's.", "hse06_gap_eV": 6.69, "r2scan_rvv10_gap_without_spin_orbit_coupling_eV": 5.78, "spin_orbit_coupling_included": false, "bare_ionisation_energy_eV": 6.09, "bare_electron_affinity_eV": -0.6}, "fit": "4 cells of MgO(100) on 1 of CuAlO₂(10-10), with [011] along [1-210], in 32.0 Å² and 136 atoms; the film is strained by −4.2% and −4.6% in the plane and +2.8% along its normal", "values": {"valence_offset_eV": -0.12, "conduction_offset_eV": 3.07, "work_of_separation_J_per_m2": 0.75, "shortest_distance_across_A": 2.19, "interface_dipole_eV": -0.2, "alignment": "between types I and II, as the two valence edges are nearly level"}, "standard_errors": {}, "definitions": {"valence_offset_eV": "The film's valence edge less the substrate's.", "conduction_offset_eV": "The film's conduction edge less the substrate's.", "work_of_separation_J_per_m2": "The energy to part the interface into two relaxed slabs, with the film still strained.", "shortest_distance_across_A": "The shortest distance between an atom of the substrate and one of the film.", "interface_dipole_eV": "How far joining raises the film's levels against the substrate's, from where a common vacuum level puts them."}, "search": ["the learned potential PET-MAD, with D3's dispersion, relaxed 32 placings, and has a work of separation of 1.05 J/m² for this one", "CuAlO₂ ends, before relaxing and in one cell of its face, in CuO₂, Al₂ at 0.8 Å, CuO₂ at 1.6 Å, CuO₂ at 2.5 Å", "MgO ends, before relaxing and in one cell of its face, in MgO, MgO at 2.1 Å"], "other_endings": [], "bonding": "shortest distance across 2.19 Å (Mg–O, the film's atom first); contacts within 1.17 times their covalent radii and 0.7 Å of both atoms' shortest: Mg–O 6.2 per nm² at 2.19 Å, Mg–Cu 6.2 per nm² at 2.77 Å", "structure": {"cell_A": [[2.834, 0.0, 0.0], [0.0, 11.297, 0.0], [0.0, 0.0, 51.84]], "symbols": "Cu O O Al Al Cu O O Cu O O Al Al Cu O O Cu O O Al Al Cu O O Cu O O Al Al Cu O O Cu O O Al Al Cu O O Cu O O Al Al Cu O O Cu O O Al Al Cu O O Cu O O Al Al Cu O O Mg O Mg O Mg O Mg O Mg O Mg O Mg O Mg O Mg O Mg O Mg O Mg O Mg O Mg O Mg O Mg O Mg O Mg O Mg O Mg O Mg O Mg O Mg O Mg O Mg O Mg O Mg O Mg O Mg O Mg O Mg O Mg O Mg O Mg O Mg O Mg O", "substrate_atoms": 64, "positions_from_the_learned_potential_A": [[0.0, 2.82, 6.76], [2.83, 0.96, 6.79], [2.83, 4.68, 6.79], [1.42, 0.2, 7.61], [1.42, 5.44, 7.61], [2.83, 8.47, 8.42], [2.83, 10.34, 8.32], [2.83, 6.6, 8.32], [1.42, 2.82, 9.3], [1.42, 0.97, 9.3], [1.42, 4.68, 9.3], [2.83, 11.27, 10.06], [2.83, 5.67, 10.06], [1.42, 8.47, 10.86], [1.42, 10.32, 10.87], [1.42, 6.62, 10.87], [0.0, 2.82, 11.7], [0.0, 0.96, 11.7], [2.83, 4.69, 11.7], [1.42, 0.0, 12.52], [1.42, 5.65, 12.52], [2.83, 8.47, 13.34], [2.83, 10.33, 13.34], [2.83, 6.61, 13.34], [1.42, 2.82, 14.16], [1.42, 0.96, 14.16], [1.42, 4.69, 14.16], [0.0, 0.0, 14.97], [0.0, 5.65, 14.97], [1.42, 8.47, 15.79], [1.42, 10.33, 15.79], [1.42, 6.61, 15.79], [0.0, 2.82, 16.61], [0.0, 0.96, 16.61], [0.0, 4.69, 16.61], [1.42, 0.0, 17.43], [1.42, 5.65, 17.43], [2.83, 8.47, 18.25], [2.83, 10.33, 18.25], [2.83, 6.61, 18.25], [1.42, 2.82, 19.06], [1.42, 0.96, 19.06], [1.42, 4.69, 19.06], [0.0, 0.0, 19.88], [0.0, 5.65, 19.88], [1.42, 8.47, 20.69], [1.42, 10.34, 20.71], [1.42, 6.6, 20.71], [0.0, 2.83, 21.55], [0.0, 0.98, 21.55], [0.0, 4.67, 21.55], [1.42, 0.03, 22.33], [1.42, 5.63, 22.33], [0.0, 8.47, 23.09], [0.0, 10.34, 23.12], [0.0, 6.61, 23.12], [1.42, 2.83, 24.06], [1.42, 0.95, 24.12], [1.42, 4.7, 24.12], [0.0, 11.13, 24.79], [0.0, 5.82, 24.78], [1.42, 8.47, 25.33], [1.42, 10.32, 25.6], [1.42, 6.63, 25.61], [1.42, 1.41, 45.07], [0.01, 0.0, 45.08], [0.01, 0.0, 42.92], [1.42, 1.41, 42.9], [1.42, 9.89, 40.78], [0.01, 0.0, 40.76], [0.01, 0.0, 38.62], [1.42, 9.89, 38.62], [1.42, 1.41, 36.47], [0.01, 0.0, 36.47], [0.01, 0.0, 34.32], [1.42, 1.41, 34.32], [1.42, 1.4, 32.17], [0.01, 11.3, 32.2], [0.01, 11.28, 30.0], [1.42, 1.42, 30.07], [1.42, 1.43, 27.94], [0.0, 0.05, 27.9], [1.42, 9.89, 45.07], [0.01, 8.47, 45.08], [0.01, 8.47, 42.92], [1.42, 9.89, 42.9], [1.42, 7.06, 40.78], [0.01, 8.47, 40.76], [0.01, 8.48, 38.62], [1.42, 7.06, 38.62], [1.42, 9.89, 36.47], [0.01, 8.48, 36.47], [0.01, 8.48, 34.32], [1.42, 9.89, 34.32], [1.42, 9.88, 32.14], [0.01, 8.47, 32.2], [0.01, 8.48, 29.92], [1.42, 9.88, 30.04], [1.42, 9.93, 27.72], [0.01, 8.47, 27.83], [1.42, 7.06, 45.07], [0.01, 5.65, 45.08], [0.01, 5.65, 42.92], [1.42, 7.06, 42.9], [1.42, 4.24, 40.78], [0.01, 5.65, 40.76], [0.01, 5.65, 38.62], [1.42, 4.24, 38.62], [1.42, 7.06, 36.47], [0.01, 5.65, 36.47], [0.01, 5.65, 34.32], [1.42, 7.06, 34.32], [1.42, 7.07, 32.14], [0.01, 5.65, 32.2], [0.01, 5.67, 30.0], [1.42, 7.07, 30.04], [1.42, 7.02, 27.72], [0.0, 5.6, 27.9], [1.42, 4.24, 45.07], [0.01, 2.83, 45.08], [0.01, 2.83, 42.92], [1.42, 4.24, 42.9], [1.42, 1.41, 40.78], [0.01, 2.83, 40.76], [0.01, 2.83, 38.62], [1.42, 1.41, 38.62], [1.42, 4.24, 36.47], [0.01, 2.83, 36.47], [0.01, 2.83, 34.32], [1.42, 4.24, 34.32], [1.42, 4.25, 32.17], [0.01, 2.83, 32.2], [0.01, 2.83, 30.06], [1.42, 4.23, 30.07], [1.42, 4.22, 27.94], [0.0, 2.83, 27.89]], "relaxed_positions_A": [[0.0, 2.82, 6.76], [2.83, 0.96, 6.79], [2.83, 4.68, 6.79], [1.42, 0.2, 7.61], [1.42, 5.44, 7.61], [2.83, 8.47, 8.42], [2.83, 10.34, 8.32], [2.83, 6.6, 8.32], [1.42, 2.82, 9.3], [1.42, 0.97, 9.3], [1.42, 4.68, 9.3], [2.83, 11.27, 10.06], [2.83, 5.67, 10.06], [1.42, 8.47, 10.86], [1.42, 10.32, 10.87], [1.42, 6.62, 10.87], [0.0, 2.82, 11.7], [0.0, 0.96, 11.7], [2.83, 4.69, 11.7], [1.42, 0.0, 12.52], [1.42, 5.65, 12.52], [2.83, 8.47, 13.34], [2.83, 10.33, 13.34], [2.83, 6.61, 13.34], [1.42, 2.82, 14.16], [1.42, 0.96, 14.16], [1.42, 4.69, 14.16], [0.0, 0.0, 14.97], [0.0, 5.65, 14.97], [1.42, 8.47, 15.79], [1.42, 10.33, 15.79], [1.42, 6.61, 15.79], [0.0, 2.82, 16.61], [0.0, 0.96, 16.61], [0.0, 4.69, 16.61], [1.42, 0.0, 17.43], [1.42, 5.65, 17.43], [2.83, 8.47, 18.25], [2.83, 10.33, 18.25], [2.83, 6.61, 18.25], [1.42, 2.82, 19.06], [1.42, 0.96, 19.06], [1.42, 4.69, 19.06], [0.0, 0.0, 19.88], [0.0, 5.65, 19.88], [1.42, 8.47, 20.71], [1.42, 10.34, 20.7], [1.42, 6.6, 20.7], [0.0, 2.82, 21.53], [0.0, 0.98, 21.53], [0.0, 4.67, 21.53], [1.42, 0.03, 22.34], [1.42, 5.62, 22.34], [0.0, 8.47, 23.1], [0.0, 10.35, 23.11], [0.0, 6.6, 23.11], [1.42, 2.82, 24.01], [1.42, 0.96, 24.09], [1.42, 4.68, 24.09], [0.0, 11.13, 24.79], [0.0, 5.81, 24.79], [1.42, 8.47, 25.35], [1.42, 10.31, 25.55], [1.42, 6.64, 25.55], [1.42, 1.41, 45.05], [0.0, 0.0, 45.05], [0.0, 0.0, 42.9], [1.42, 1.41, 42.88], [1.42, 9.89, 40.76], [0.0, 0.0, 40.73], [0.0, 0.0, 38.6], [1.42, 9.89, 38.6], [1.42, 1.41, 36.45], [0.0, 0.0, 36.45], [0.0, 0.0, 34.3], [1.42, 1.41, 34.3], [1.42, 1.41, 32.15], [0.0, 11.3, 32.13], [0.0, 11.29, 29.97], [1.42, 1.42, 29.99], [1.42, 1.44, 27.88], [0.0, 0.06, 27.8], [1.42, 9.89, 45.05], [0.0, 8.47, 45.05], [0.0, 8.47, 42.9], [1.42, 9.89, 42.88], [1.42, 7.06, 40.76], [0.0, 8.47, 40.73], [0.0, 8.47, 38.6], [1.42, 7.06, 38.6], [1.42, 9.89, 36.45], [0.0, 8.47, 36.45], [0.0, 8.47, 34.3], [1.42, 9.89, 34.3], [1.42, 9.88, 32.12], [0.0, 8.47, 32.13], [0.0, 8.47, 29.9], [1.42, 9.89, 29.95], [1.42, 9.93, 27.71], [0.0, 8.47, 27.73], [1.42, 7.06, 45.05], [0.0, 5.65, 45.05], [0.0, 5.65, 42.9], [1.42, 7.06, 42.88], [1.42, 4.24, 40.76], [0.0, 5.65, 40.73], [0.0, 5.65, 38.6], [1.42, 4.24, 38.6], [1.42, 7.06, 36.45], [0.0, 5.65, 36.45], [0.0, 5.65, 34.3], [1.42, 7.06, 34.3], [1.42, 7.07, 32.12], [0.0, 5.65, 32.14], [0.0, 5.66, 29.97], [1.42, 7.06, 29.95], [1.42, 7.02, 27.71], [0.0, 5.59, 27.8], [1.42, 4.24, 45.05], [0.0, 2.83, 45.05], [0.0, 2.83, 42.9], [1.42, 4.24, 42.88], [1.42, 1.41, 40.76], [0.0, 2.83, 40.73], [0.0, 2.83, 38.6], [1.42, 1.41, 38.6], [1.42, 4.24, 36.45], [0.0, 2.83, 36.45], [0.0, 2.83, 34.3], [1.42, 4.24, 34.3], [1.42, 4.25, 32.15], [0.0, 2.83, 32.15], [0.0, 2.83, 30.03], [1.42, 4.23, 30.0], [1.42, 4.22, 27.89], [0.0, 2.83, 27.79]], "largest_force_eV_per_A": 0.072}, "run_times": ["structure search with the learned potential PET-MAD and D3 (136 atoms): 234 s on 16 vCPUs (AMD EPYC).", "r²SCAN+rVV10 potentials and edges of a bulk crystal in our DFT code, 2 runs (2 to 8 atoms): 6 s each on 16 vCPUs (Intel Xeon).", "HSE06 band edges of a bulk crystal in our DFT code, 2 runs (2 to 8 atoms): 4 to 10 s each on 16 vCPUs (AMD EPYC, Intel Xeon).", "r²SCAN+rVV10 relaxation of a slab in our DFT code, 3 runs (64 to 136 atoms): 50 to 430 s each on 16 vCPUs (AMD EPYC, Intel Xeon).", "r²SCAN+rVV10 single point of a slab in our DFT code, 3 runs (64 to 136 atoms): 16 to 154 s each on 16 vCPUs (AMD EPYC, Intel Xeon)."]}